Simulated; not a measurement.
{"material": "F-43m BeTe(110) on Pca2₁ Bi₂MoO₆(100)", "family": "junctions of semiconductors and insulators", "design": {"substrate": "Bi2MoO6", "film": "BeTe", "fit": 1}, "method": "One abrupt interface between two stoichiometric slabs in vacuum, at 0 K, with the film strained to the substrate. Indices are on the axes of each space group's standard setting. Each crystal was relaxed beforehand in r²SCAN+rVV10 in VASP. The learned potential PET-MAD ranked its faces and endings, and with D3 chose the arrangement, and but for magnetic metals and some other magnets set the film's thinning and inner displacements and each slab's far face, which DFT holds as they are. r²SCAN+rVV10 in our DFT code (PAW, 480 eV, dipole correction) relaxed up to 6 Å on each side of the interface, and the same atoms of each slab alone, for up to three pairs of endings. The values are those of the pair with the highest work of separation less the cost of its two cuts, which is the potential's less what the bare slabs gain in DFT. Band edges are those of the unstrained bulk crystals in HSE06, plus any spin–orbit shift from r²SCAN in VASP, lined up by the atoms' potentials in each slab's middle, and followed to the interface along any field there.", "check_against_measurements": {"summary": "The valence offsets were compared with published measurements on 103 pairs, whatever face was measured, and the conduction offsets on 40, many of them derived from measured gaps. They were 0.91 and 0.93 eV off (root mean square). Half of the valence offsets were within 0.38 eV, but 19 missed by over 1 eV, and the worst by 3.9 eV. Sorted afterwards, those with a face that is said to be made neutral by a partly filled plane, or with a warning of a field, did no better than predicting no change, and those with a gap of over 6 eV were about 1.2 eV off. The work and the dipole are unchecked. About a fifth of the library was added after this comparison: most of its magnets, ordered alloys and semimetals, every crystal of over 24 atoms, and those with Pr, Nd or a noble gas.", "properties": {"valence offset": {"bar": "missed, with a mean error in a change of 0.92 eV, against a bar of 0.35 and 1.76 for predicting no change", "least_change_taken_as_resolved": "0.95 eV"}, "conduction offset": {"bar": "missed, with a mean error in a change of 0.70 eV, against a bar of 0.35 and 1.42 for predicting no change", "least_change_taken_as_resolved": "0.95 eV"}}}, "known_limit": "Our DFT code often warns that a k-mesh, which is shifted off Γ, lacks the crystal's symmetry. For 107 bulk crystals with that warning, the HSE06 gaps were within 0.1 eV of VASP's. Its effect on the slabs is untested.", "warnings": ["Only those faces of Bi₂MoO₆ that have small cells were tried, so it may have one of lower energy.", "Nothing tests how far the two crystals would react in time, or whether this interface could be grown. Other faces, endings or oxygen contents can give very different values."], "caution": "Some of these results are doubtful; see the notes after them.", "substrate": {"formula": "Bi2MoO6", "space_group": "Pca2_1", "lattice_lengths_A": [5.474, 16.184, 5.473], "face": "(100)", "cells_in_the_ending": 1, "outer_planes_before_relaxing": "O₃, O at 0.6 Å, Bi₂O₂ at 1.4 Å, Bi₂Mo₂ at 1.7 Å (the cut goes through a plane of O₆, and leaves it partly filled, with O₃)", "on_the_relaxed_bare_face": "each element's outermost atom lies at a depth of 0.0 Å for O, 0.8 Å for Bi and 1.3 Å for Mo", "hse06_gap_eV": 3.05, "r2scan_rvv10_gap_without_spin_orbit_coupling_eV": 2.25, "spin_orbit_coupling_included": true, "bare_ionisation_energy_eV": 7.75, "bare_electron_affinity_eV": 4.71}, "film": {"formula": "BeTe", "space_group": "F-43m", "lattice_lengths_A": [5.645, 5.645, 5.645], "face": "(110)", "cells_in_the_ending": 1, "outer_planes_before_relaxing": "BeTe, BeTe at 2.0 Å", "on_the_relaxed_bare_face": "each element's outermost atom lies at a depth of 0.0 Å for Te and 0.6 Å for Be", "note": "The lattice lengths are the unstrained crystal's, and the bare levels the strained film's.", "hse06_gap_eV": 2.38, "r2scan_rvv10_gap_without_spin_orbit_coupling_eV": 2.3, "spin_orbit_coupling_included": true, "bare_ionisation_energy_eV": 5.39, "bare_electron_affinity_eV": 3.0}, "fit": "4 cells of BeTe(110) on 1 of Bi₂MoO₆(100), with [001] along [001], in 88.6 Å² and 206 atoms; the film is strained by +1.4% and −3.0% in the plane and +1.1% along its normal", "values": {"valence_offset_eV": 2.91, "conduction_offset_eV": 2.25, "work_of_separation_J_per_m2": 1.14, "shortest_distance_across_A": 1.56, "interface_dipole_eV": 0.55, "alignment": "staggered (type II), with the lower conduction edge in Bi₂MoO₆ and the higher valence edge in BeTe"}, "standard_errors": {"valence_offset_eV": 0.2, "conduction_offset_eV": 0.2, "interface_dipole_eV": 0.2}, "definitions": {"valence_offset_eV": "The film's valence edge less the substrate's.", "conduction_offset_eV": "The film's conduction edge less the substrate's.", "work_of_separation_J_per_m2": "The energy to part the interface into two relaxed slabs, with the film still strained.", "shortest_distance_across_A": "The shortest distance between an atom of the substrate and one of the film.", "interface_dipole_eV": "How far joining raises the film's levels against the substrate's, from where a common vacuum level puts them.", "standard_errors": "Rough allowances for tied endings, a field in a slab, charge in r²SCAN's bands or a semimetal's gap on the k-mesh. They aren't statistical, and leave out the method's own error."}, "search": ["the learned potential PET-MAD, with D3's dispersion, relaxed 48 placings of 3 pairs of endings, and has a work of separation of 1.32 J/m² for this one", "Bi₂MoO₆ ends, before relaxing and in one cell of its face, in O₃, O at 0.6 Å, Bi₂O₂ at 1.4 Å, Bi₂Mo₂ at 1.7 Å (the cut goes through a plane of O₆, and leaves it partly filled, with O₃)", "BeTe ends, before relaxing and in one cell of its face, in BeTe, BeTe at 2.0 Å"], "other_endings": ["in the same DFT with Bi₂MoO₆ ending in another arrangement of the same planes, which ranks 0.19 J/m² behind: valence offset +2.78 eV, conduction offset +2.12 eV, dipole +0.59 eV and work of separation 0.94 J/m², with a bare ionisation energy of 7.58 eV for Bi₂MoO₆ and Be–O nearest across (its joined cell's furthest atom, of O, moved 1.05 Å; less sure, for charge in r²SCAN's own bands and the start of a reaction or of mixing)", "in the same DFT with Bi₂MoO₆ ending in O, BiO at 0.8 Å, BiMoO at 1.2 Å, O₅ at 2.4 Å (the cut goes through a plane of O₄, and leaves it partly filled, with O), which ranks 0.54 J/m² behind: valence offset +1.99 eV, conduction offset +1.33 eV, dipole +0.56 eV and work of separation 0.50 J/m², with a bare ionisation energy of 6.83 eV for Bi₂MoO₆ and Be–O nearest across (its joined cell's furthest atom, of O, moved 1.12 Å)"], "bonding": "shortest distance across 1.56 Å (Be–O, the film's atom first); contacts within 1.17 times their covalent radii and 0.7 Å of both atoms' shortest: Be–O 4.5 per nm² at 1.56–1.58 Å, Te–Bi 2.3 per nm² at 3.02–3.19 Å", "structure": {"cell_A": [[5.473, 0.0, 0.0], [0.0, 16.184, 0.0], [0.0, 0.0, 53.76]], "symbols": "O O O O O O Bi Bi Mo Mo Bi Bi O O O O O O O O O O O O Bi Bi Mo Mo Bi Bi O O O O O O O O O O O O Bi Bi Mo Mo Bi Bi O O O O O O O O O O O O Bi Bi Mo Mo Bi Bi O O O O O O O O O O O O Bi Bi Mo Mo Bi Bi O O O O O O O O O O O O Bi Bi Mo Mo Bi Bi O O O O O O O O O O O O Bi Bi Mo Mo Bi Bi O O O O O O Be Te Be Te Be Te Be Te Be Te Be Te Be Te Be Te Be Te Be Te Be Te Be Te Be Te Be Te Be Te Be Te Be Te Be Te Be Te Be Te Be Te Be Te Be Te Be Te Be Te Be Te Be Te Be Te Be Te Be Te Be Te Be Te Be Te Be Te Be Te Be Te Be Te Be Te Be Te Be Te", "substrate_atoms": 126, "positions_from_the_learned_potential_A": [[1.62, 3.78, 7.41], [3.43, 8.18, 7.52], [3.71, 16.05, 7.61], [3.98, 12.14, 7.79], [0.82, 13.6, 8.09], [3.8, 5.36, 8.12], [2.83, 14.69, 8.94], [5.03, 7.14, 8.25], [2.66, 4.1, 8.72], [5.42, 12.18, 8.74], [2.8, 9.57, 9.02], [5.06, 1.06, 8.65], [0.51, 10.44, 8.68], [3.34, 2.44, 9.12], [1.56, 4.74, 9.96], [1.95, 12.26, 10.05], [1.49, 16.1, 9.94], [4.36, 8.05, 10.07], [1.63, 8.14, 10.16], [4.22, 16.12, 10.26], [4.72, 12.56, 10.37], [4.21, 4.49, 10.61], [0.53, 2.42, 10.98], [3.42, 10.36, 11.26], [2.56, 1.27, 11.34], [0.11, 9.26, 11.47], [2.84, 12.1, 11.55], [0.1, 4.11, 11.61], [2.72, 6.79, 11.6], [5.44, 14.88, 11.72], [0.62, 5.87, 12.02], [3.19, 13.9, 11.93], [1.51, 11.81, 12.68], [2.04, 3.73, 12.69], [1.53, 0.03, 12.83], [4.36, 8.11, 12.86], [1.61, 8.12, 12.96], [4.28, 0.02, 12.97], [4.77, 3.78, 13.16], [4.2, 11.85, 13.26], [0.51, 13.89, 13.92], [3.34, 5.83, 13.99], [2.75, 14.92, 14.18], [0.08, 6.83, 14.2], [2.84, 4.06, 14.24], [0.1, 12.13, 14.34], [2.81, 9.36, 14.39], [0.02, 1.27, 14.41], [0.6, 10.36, 14.59], [3.25, 2.29, 14.66], [1.47, 4.33, 15.32], [2.03, 12.4, 15.42], [1.55, 16.16, 15.61], [4.35, 8.06, 15.62], [1.61, 8.06, 15.7], [4.28, 16.16, 15.71], [4.77, 12.4, 15.9], [4.2, 4.33, 16.0], [0.51, 2.29, 16.66], [3.34, 10.36, 16.73], [2.75, 1.27, 16.92], [0.08, 9.36, 16.93], [2.84, 12.13, 16.98], [0.1, 4.06, 17.08], [2.81, 6.83, 17.12], [0.02, 14.92, 17.14], [0.6, 5.83, 17.33], [3.25, 13.89, 17.4], [1.47, 11.85, 18.06], [2.03, 3.78, 18.16], [1.55, 0.02, 18.35], [4.35, 8.12, 18.36], [1.61, 8.12, 18.44], [4.28, 0.02, 18.45], [4.77, 3.78, 18.64], [4.2, 11.85, 18.73], [0.51, 13.89, 19.39], [3.34, 5.83, 19.46], [2.75, 14.92, 19.65], [0.08, 6.83, 19.67], [2.84, 4.06, 19.72], [0.1, 12.13, 19.81], [2.81, 9.36, 19.86], [0.02, 1.27, 19.88], [0.6, 10.36, 20.07], [3.25, 2.29, 20.14], [1.47, 4.33, 20.8], [2.03, 12.4, 20.9], [1.56, 16.18, 21.12], [4.36, 8.08, 21.19], [1.68, 8.06, 21.21], [4.3, 0.01, 21.3], [4.69, 12.42, 21.36], [4.21, 4.35, 21.41], [0.49, 2.29, 22.12], [3.41, 10.53, 22.72], [2.76, 1.33, 22.33], [0.19, 9.28, 22.57], [2.85, 12.21, 22.44], [0.09, 4.06, 22.5], [2.93, 6.8, 22.54], [0.08, 15.02, 22.76], [0.66, 5.81, 22.79], [3.36, 13.81, 23.14], [1.27, 12.09, 23.33], [1.88, 3.66, 23.73], [1.65, 0.11, 23.88], [4.45, 8.03, 24.02], [1.72, 7.99, 23.89], [4.43, 0.02, 24.27], [4.71, 3.86, 24.03], [4.19, 12.02, 25.18], [0.74, 13.9, 24.89], [3.27, 5.71, 25.02], [2.72, 14.96, 25.36], [0.28, 6.64, 25.06], [2.74, 3.99, 25.24], [0.43, 12.09, 25.18], [2.72, 9.26, 25.46], [0.24, 1.42, 25.3], [0.84, 10.29, 24.92], [3.44, 2.41, 25.59], [1.5, 4.11, 26.56], [1.4, 0.02, 26.6], [1.4, 7.99, 26.57], [1.26, 12.11, 26.78], [2.98, 10.06, 45.71], [1.9, 8.04, 46.35], [0.67, 8.04, 44.24], [4.77, 10.07, 44.14], [3.38, 10.07, 42.14], [2.02, 8.04, 42.17], [0.66, 8.04, 40.15], [4.77, 10.07, 40.15], [3.4, 10.06, 38.14], [2.03, 8.04, 38.14], [0.66, 8.04, 36.12], [4.77, 10.07, 36.12], [3.4, 10.06, 34.1], [2.03, 8.04, 34.1], [0.65, 8.04, 32.07], [4.75, 10.06, 32.12], [3.34, 10.04, 30.11], [2.0, 8.03, 30.07], [0.69, 8.04, 27.93], [4.64, 10.01, 28.13], [2.98, 14.11, 45.71], [1.9, 12.09, 46.35], [0.67, 12.09, 44.24], [4.77, 14.11, 44.14], [3.38, 14.11, 42.14], [2.02, 12.09, 42.17], [0.66, 12.08, 40.15], [4.77, 14.11, 40.15], [3.4, 14.11, 38.14], [2.03, 12.09, 38.14], [0.66, 12.08, 36.12], [4.77, 14.11, 36.12], [3.4, 14.11, 34.1], [2.03, 12.09, 34.1], [0.64, 12.08, 32.09], [4.77, 14.11, 32.13], [3.38, 14.1, 30.12], [1.98, 12.09, 30.1], [0.49, 12.1, 28.13], [4.65, 14.19, 28.12], [2.98, 1.97, 45.71], [1.9, 16.13, 46.35], [0.67, 16.14, 44.24], [4.77, 1.98, 44.14], [3.38, 1.97, 42.14], [2.02, 16.13, 42.17], [0.66, 16.13, 40.15], [4.77, 1.97, 40.15], [3.4, 1.97, 38.14], [2.03, 16.13, 38.14], [0.66, 16.13, 36.12], [4.77, 1.97, 36.12], [3.4, 1.97, 34.1], [2.03, 16.13, 34.1], [0.66, 16.14, 32.07], [4.78, 1.98, 32.11], [3.38, 1.97, 30.09], [2.05, 16.12, 30.11], [0.77, 16.08, 28.0], [4.94, 1.96, 28.25], [2.98, 6.02, 45.71], [1.9, 4.0, 46.35], [0.67, 4.0, 44.24], [4.77, 6.02, 44.14], [3.38, 6.02, 42.14], [2.02, 4.0, 42.17], [0.66, 3.99, 40.15], [4.77, 6.02, 40.15], [3.4, 6.02, 38.14], [2.03, 4.0, 38.14], [0.66, 3.99, 36.12], [4.77, 6.02, 36.12], [3.4, 6.02, 34.1], [2.03, 4.0, 34.1], [0.68, 4.0, 32.05], [4.78, 6.02, 32.11], [3.41, 6.05, 30.08], [2.07, 4.02, 30.05], [0.73, 4.07, 27.93], [4.71, 6.01, 28.05]], "relaxed_positions_A": [[1.62, 3.78, 7.41], [3.43, 8.18, 7.52], [3.71, 16.05, 7.61], [3.98, 12.14, 7.79], [0.82, 13.6, 8.09], [3.8, 5.36, 8.12], [2.83, 14.69, 8.94], [5.03, 7.14, 8.25], [2.66, 4.1, 8.72], [5.42, 12.18, 8.74], [2.8, 9.57, 9.02], [5.06, 1.06, 8.65], [0.51, 10.44, 8.68], [3.34, 2.44, 9.12], [1.56, 4.74, 9.96], [1.95, 12.26, 10.05], [1.49, 16.1, 9.94], [4.36, 8.05, 10.07], [1.63, 8.14, 10.16], [4.22, 16.12, 10.26], [4.72, 12.56, 10.37], [4.21, 4.49, 10.61], [0.53, 2.42, 10.98], [3.42, 10.36, 11.26], [2.56, 1.27, 11.34], [0.11, 9.26, 11.47], [2.84, 12.1, 11.55], [0.1, 4.11, 11.61], [2.72, 6.79, 11.6], [5.44, 14.88, 11.72], [0.62, 5.87, 12.02], [3.19, 13.9, 11.93], [1.51, 11.81, 12.68], [2.04, 3.73, 12.69], [1.53, 0.03, 12.83], [4.36, 8.11, 12.86], [1.61, 8.12, 12.96], [4.28, 0.02, 12.97], [4.77, 3.78, 13.16], [4.2, 11.85, 13.26], [0.51, 13.89, 13.92], [3.34, 5.83, 13.99], [2.75, 14.92, 14.18], [0.08, 6.83, 14.2], [2.84, 4.06, 14.24], [0.1, 12.13, 14.34], [2.81, 9.36, 14.39], [0.02, 1.27, 14.41], [0.6, 10.36, 14.59], [3.25, 2.29, 14.66], [1.47, 4.33, 15.32], [2.03, 12.4, 15.42], [1.55, 16.16, 15.61], [4.35, 8.06, 15.62], [1.61, 8.06, 15.7], [4.28, 16.16, 15.71], [4.77, 12.4, 15.9], [4.2, 4.33, 16.0], [0.51, 2.29, 16.66], [3.34, 10.36, 16.73], [2.75, 1.27, 16.92], [0.08, 9.36, 16.93], [2.84, 12.13, 16.98], [0.1, 4.06, 17.08], [2.81, 6.83, 17.12], [0.02, 14.92, 17.14], [0.6, 5.83, 17.33], [3.25, 13.89, 17.4], [1.47, 11.85, 18.06], [2.03, 3.78, 18.16], [1.55, 0.02, 18.35], [4.35, 8.12, 18.36], [1.61, 8.12, 18.44], [4.28, 0.02, 18.45], [4.77, 3.78, 18.64], [4.2, 11.85, 18.73], [0.51, 13.89, 19.39], [3.34, 5.83, 19.46], [2.75, 14.92, 19.65], [0.08, 6.83, 19.67], [2.84, 4.06, 19.72], [0.1, 12.13, 19.81], [2.81, 9.36, 19.86], [0.02, 1.27, 19.88], [0.6, 10.36, 20.07], [3.25, 2.29, 20.14], [1.47, 4.33, 20.8], [2.03, 12.4, 20.9], [1.56, 16.18, 21.08], [4.37, 8.08, 21.16], [1.67, 8.05, 21.17], [4.29, 0.0, 21.27], [4.69, 12.4, 21.34], [4.19, 4.35, 21.41], [0.47, 2.3, 22.1], [3.41, 10.5, 22.68], [2.76, 1.3, 22.36], [0.17, 9.28, 22.58], [2.84, 12.2, 22.45], [0.09, 4.07, 22.48], [2.92, 6.79, 22.54], [0.07, 14.99, 22.77], [0.67, 5.83, 22.73], [3.37, 13.81, 23.09], [1.27, 12.08, 23.35], [1.88, 3.68, 23.67], [1.65, 0.06, 23.82], [4.45, 8.03, 24.0], [1.72, 8.02, 23.85], [4.4, 0.03, 24.22], [4.72, 3.94, 24.04], [4.13, 12.0, 25.1], [0.68, 13.9, 24.86], [3.22, 5.74, 24.97], [2.69, 14.95, 25.36], [0.28, 6.64, 25.07], [2.76, 3.99, 25.17], [0.38, 12.08, 25.16], [2.69, 9.29, 25.42], [0.18, 1.44, 25.31], [0.76, 10.27, 24.88], [3.45, 2.39, 25.49], [1.52, 4.08, 26.49], [1.4, 0.02, 26.57], [1.39, 7.99, 26.53], [1.24, 12.08, 26.74], [2.96, 10.04, 45.7], [1.88, 8.02, 46.34], [0.65, 8.02, 44.22], [4.74, 10.05, 44.13], [3.36, 10.04, 42.12], [2.0, 8.02, 42.16], [0.64, 8.02, 40.14], [4.75, 10.04, 40.14], [3.37, 10.04, 38.12], [2.01, 8.02, 38.12], [0.64, 8.02, 36.11], [4.75, 10.04, 36.1], [3.37, 10.04, 34.09], [2.01, 8.02, 34.09], [0.63, 8.02, 32.07], [4.74, 10.04, 32.1], [3.33, 10.02, 30.11], [1.98, 8.01, 30.05], [0.69, 8.04, 27.92], [4.6, 9.98, 28.1], [2.96, 14.09, 45.7], [1.88, 12.07, 46.34], [0.65, 12.07, 44.22], [4.74, 14.09, 44.13], [3.36, 14.09, 42.12], [2.0, 12.07, 42.16], [0.64, 12.06, 40.14], [4.75, 14.09, 40.14], [3.37, 14.09, 38.12], [2.01, 12.07, 38.12], [0.64, 12.06, 36.11], [4.75, 14.09, 36.1], [3.37, 14.09, 34.09], [2.01, 12.07, 34.09], [0.63, 12.06, 32.09], [4.75, 14.08, 32.11], [3.37, 14.08, 30.12], [1.97, 12.06, 30.08], [0.48, 12.07, 28.11], [4.62, 14.16, 28.09], [2.96, 1.95, 45.7], [1.88, 16.11, 46.34], [0.65, 16.11, 44.22], [4.74, 1.95, 44.13], [3.36, 1.95, 42.12], [2.0, 16.11, 42.16], [0.64, 16.11, 40.14], [4.75, 1.95, 40.14], [3.37, 1.95, 38.12], [2.01, 16.11, 38.12], [0.64, 16.11, 36.11], [4.75, 1.95, 36.1], [3.37, 1.95, 34.09], [2.01, 16.11, 34.09], [0.64, 16.11, 32.07], [4.76, 1.96, 32.08], [3.35, 1.94, 30.09], [2.04, 16.09, 30.09], [0.77, 16.04, 27.98], [4.91, 1.93, 28.2], [2.96, 6.0, 45.7], [1.88, 3.97, 46.34], [0.65, 3.98, 44.22], [4.74, 6.0, 44.13], [3.36, 6.0, 42.12], [2.0, 3.98, 42.16], [0.64, 3.97, 40.14], [4.75, 6.0, 40.14], [3.37, 5.99, 38.12], [2.01, 3.97, 38.12], [0.64, 3.97, 36.11], [4.75, 6.0, 36.1], [3.37, 5.99, 34.09], [2.01, 3.97, 34.09], [0.66, 3.98, 32.04], [4.75, 5.99, 32.08], [3.38, 6.02, 30.07], [2.05, 3.99, 30.02], [0.76, 4.04, 27.87], [4.71, 5.98, 28.01]], "largest_force_eV_per_A": 0.077}, "notes_on_the_results": {"warnings": ["Bi₂MoO₆'s bare levels, and so the dipole, are those of its partly filled plane, and may be far from a real surface's. So may the line-up, where the crystals hardly bond.", "In r²SCAN's narrower gaps the two crystals' bands overlap, so charge that passes between them may make the offsets too small.", "The joined cell has rearranged, moving an atom of O in Bi₂MoO₆ by 2.0 Å, and another search could end elsewhere."]}, "run_times": ["structure search with the learned potential PET-MAD and D3 (206 atoms): 915 s on 16 vCPUs (AMD EPYC).", "r²SCAN+rVV10 potentials and edges of a bulk crystal in our DFT code, 2 runs (2 to 36 atoms): 4 to 11 s each on 16 vCPUs (AMD EPYC).", "HSE06 band edges of a bulk crystal in our DFT code (36 atoms): 47 s on 60 vCPUs (AMD EPYC).", "HSE06 band edges of a bulk crystal in our DFT code (2 atoms): 6 s on 16 vCPUs (Intel Xeon).", "r²SCAN+rVV10 relaxation of a slab in our DFT code, 7 runs (80 to 206 atoms): 38 to 2,403 s each on 16 vCPUs (AMD EPYC, Intel Xeon).", "r²SCAN+rVV10 single point of a slab in our DFT code, 7 runs (80 to 206 atoms): 74 to 337 s each on 16 vCPUs (AMD EPYC, Intel Xeon)."]}